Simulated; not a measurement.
{"material": "Pn-3m SiC₂N₄(111) on R-3c Al₂O₃(0001)", "family": "junctions of semiconductors and insulators", "design": {"substrate": "Al2O3", "film": "SiC2N4", "fit": 1}, "method": "One abrupt interface between two stoichiometric slabs in vacuum, at 0 K, with the film strained to the substrate. Indices are on the axes of each space group's standard setting. Each crystal was relaxed beforehand in r²SCAN+rVV10 in VASP. The learned potential PET-MAD ranked its faces and endings, and with D3 chose the arrangement, and but for magnetic metals and some other magnets set the film's thinning and inner displacements and each slab's far face, which DFT holds as they are. r²SCAN+rVV10 in our DFT code (PAW, 480 eV, dipole correction) relaxed up to 6 Å on each side of the interface, and the same atoms of each slab alone, for up to three pairs of endings. The values are those of the pair with the highest work of separation less the cost of its two cuts, which is the potential's less what the bare slabs gain in DFT. That pair's bare film is then compared, by its shape, with a table, made once beforehand, of the substrates that this library's calculations relaxed for the same cut of its face. Here the most like of them lies clearly above the lowest in a cell that tiles this one, of those with no more paired anions. So the film is also started from that lowest slab, strained to fit, and relaxed and run in the same way as the search's. It ends 0.45 J/m² lower, so the work of separation, the film's bare levels and the dipole are that film's. The field that carries the film's band edges to the interface in the joined cell is still fitted with the search's own film. Band edges are those of the unstrained bulk crystals in HSE06, plus any spin–orbit shift, lined up by the atoms' potentials in each slab's middle, and followed to the interface along any field there.", "check_against_measurements": {"summary": "The valence offsets were compared with published measurements on 103 pairs, whatever face was measured, and the conduction offsets on 40, many of them derived from measured gaps. They were 0.91 and 0.93 eV off (root mean square). Half of the valence offsets were within 0.38 eV, but 19 missed by over 1 eV, and the worst by 3.9 eV. Sorted afterwards, those with a face that is said to be made neutral by a partly filled plane, or with a warning of a field, did no better than predicting no change, and those with a gap of over 6 eV were about 1.2 eV off. The work and the dipole are unchecked. About a fifth of the library was added after this comparison: most of its magnets, ordered alloys and semimetals, every crystal of over 24 atoms, and those with Pr, Nd or a noble gas.", "properties": {"valence offset": {"bar": "missed, with a mean error in a change of 0.92 eV, against a bar of 0.35 and 1.76 for predicting no change", "least_change_taken_as_resolved": "0.95 eV"}, "conduction offset": {"bar": "missed, with a mean error in a change of 0.70 eV, against a bar of 0.35 and 1.42 for predicting no change", "least_change_taken_as_resolved": "0.95 eV"}}}, "known_limit": "Our DFT code often warns that a k-mesh, which is shifted off Γ, lacks the crystal's symmetry. For 107 bulk crystals with that warning, the HSE06 gaps were within 0.1 eV of VASP's. Its effect on the slabs is untested.", "warnings": ["Nothing tests how far the two crystals would react in time, or whether this interface could be grown. Other faces, endings or oxygen contents can give very different values."], "caution": "Some of these results are doubtful; see the notes after them.", "substrate": {"formula": "Al2O3", "space_group": "R-3c", "lattice_lengths_A": [4.749, 4.749, 12.952], "face": "(0001)", "cells_in_the_ending": 1, "outer_planes_before_relaxing": "Al, O₃ at 0.8 Å, Al at 1.7 Å, Al at 2.2 Å", "on_the_relaxed_bare_face": "each element's outermost atom lies at a depth of 0.0 Å for Al and 0.2 Å for O", "hse06_gap_eV": 8.2, "r2scan_rvv10_gap_without_spin_orbit_coupling_eV": 7.18, "spin_orbit_coupling_included": false, "bare_ionisation_energy_eV": 7.6, "bare_electron_affinity_eV": -0.59}, "film": {"formula": "SiC2N4", "space_group": "Pn-3m", "lattice_lengths_A": [6.639, 6.639, 6.639], "face": "(111)", "cells_in_the_ending": 1, "outer_planes_before_relaxing": "SiN, N₃ at 0.8 Å, C₄ at 1.2 Å, N₃ at 1.6 Å", "on_the_relaxed_bare_face": "each element's outermost atom lies at a depth of 0.0 Å for N, 0.4 Å for C and 0.8 Å for Si", "note": "The lattice lengths are the unstrained crystal's, and the bare levels the strained film's.", "hse06_gap_eV": 5.56, "r2scan_rvv10_gap_without_spin_orbit_coupling_eV": 4.79, "spin_orbit_coupling_included": false, "bare_ionisation_energy_eV": null, "bare_electron_affinity_eV": null}, "fit": "1 cell of SiC₂N₄(111) on 4 of Al₂O₃(0001), with [01-1] along [1-210], in 78.1 Å² and 230 atoms; the film is strained by +1.2% and +1.2% in the plane and −2.8% along its normal", "values": {"valence_offset_eV": 0.42, "conduction_offset_eV": -2.22, "work_of_separation_J_per_m2": 1.07, "shortest_distance_across_A": 1.64, "interface_dipole_eV": null, "alignment": "straddling (type I), with the lower conduction edge in SiC₂N₄ and the higher valence edge in SiC₂N₄"}, "standard_errors": {}, "definitions": {"valence_offset_eV": "The film's valence edge less the substrate's.", "conduction_offset_eV": "The film's conduction edge less the substrate's.", "work_of_separation_J_per_m2": "The energy to part the interface into two relaxed slabs, with the film still strained.", "shortest_distance_across_A": "The shortest distance between an atom of the substrate and one of the film.", "interface_dipole_eV": "How far joining raises the film's levels against the substrate's, from where a common vacuum level puts them."}, "search": ["the learned potential PET-MAD, with D3's dispersion, relaxed 32 placings, and has a work of separation of 1.59 J/m² for this one, against its own bare slabs", "Al₂O₃ ends, before relaxing and in one cell of its face, in Al, O₃ at 0.8 Å, Al at 1.7 Å, Al at 2.2 Å", "SiC₂N₄ ends, before relaxing and in one cell of its face, in SiN, N₃ at 0.8 Å, C₄ at 1.2 Å, N₃ at 1.6 Å"], "other_endings": [], "bonding": "shortest distance across 1.64 Å (Si–O, the film's atom first); contacts within 1.17 times their covalent radii and 0.7 Å of both atoms' shortest: Si–O 1.3 per nm² at 1.64 Å, N–Al 3.8 per nm² at 1.84–2.03 Å", "structure": {"cell_A": [[9.498, 0.0, 0.0], [-4.749, 8.226, 0.0], [0.0, 0.0, 48.0]], "symbols": "Al O O O Al Al O O O Al Al O O O Al Al O O O Al Al O O O Al Al O O O Al Al O O O Al Al O O O Al Al O O O Al Al O O O Al Al O O O Al Al O O O Al Al O O O Al Al O O O Al Al O O O Al Al O O O Al Al O O O Al Al O O O Al Al O O O Al Al O O O Al Al O O O Al Al O O O Al Al O O O Al Al O O O Al Al O O O Al Al O O O Al Al O O O Al Al O O O Al Al O O O Al Al O O O Al Al O O O Al Al O O O Al N Si N N N C C C C N N N Si N N Si N N N C C C C N N N Si N N Si N N N C C C C N N N Si N N Si N N N C C C C N N N Si N N Si N N N C C C C N N N Si N", "substrate_atoms": 160, "positions_from_the_learned_potential_A": [[0.0, 2.74, 7.23], [0.8, 1.27, 7.43], [0.87, 4.17, 7.43], [3.07, 2.78, 7.42], [2.37, 1.37, 8.31], [7.12, 4.11, 8.57], [1.64, 0.09, 9.57], [3.85, 1.37, 9.57], [1.63, 2.65, 9.57], [0.0, 2.74, 10.45], [2.37, 1.37, 10.9], [0.73, 4.0, 11.75], [-1.45, 2.74, 11.75], [0.73, 1.48, 11.75], [2.37, 4.11, 12.59], [0.0, 2.74, 13.07], [1.65, 2.85, 13.91], [-0.92, 4.11, 13.91], [4.02, 1.26, 13.91], [2.37, 1.37, 14.75], [0.0, 0.0, 15.23], [3.1, 2.63, 16.07], [0.92, 1.37, 16.07], [3.1, 0.11, 16.07], [-0.0, 2.74, 16.9], [2.37, 1.37, 17.39], [-0.73, 1.48, 18.23], [1.45, 2.74, 18.23], [-0.73, 4.0, 18.23], [2.35, 4.13, 19.08], [0.01, 2.72, 19.57], [0.76, 1.24, 20.37], [0.92, 4.11, 20.38], [3.18, 2.81, 20.43], [2.38, 1.33, 21.41], [4.75, 8.2, 21.68], [1.59, 0.06, 22.51], [3.88, 1.26, 22.55], [1.71, 2.67, 22.53], [0.07, 2.71, 23.02], [-2.37, 6.86, 7.23], [-1.57, 5.38, 7.43], [3.25, 0.06, 7.43], [0.7, 6.89, 7.42], [0.0, 5.48, 8.31], [4.75, 8.23, 8.57], [-0.74, 4.2, 9.57], [1.48, 5.48, 9.57], [-0.74, 6.76, 9.57], [-2.37, 6.85, 10.45], [-0.0, 5.48, 10.9], [-1.65, 8.11, 11.75], [-3.83, 6.85, 11.75], [-1.65, 5.6, 11.75], [-0.0, 8.23, 12.59], [-2.37, 6.85, 13.07], [-0.73, 6.97, 13.91], [-3.29, 8.23, 13.91], [1.65, 5.37, 13.91], [-0.0, 5.48, 14.75], [-2.37, 4.11, 15.23], [0.73, 6.74, 16.07], [-1.45, 5.48, 16.07], [0.73, 4.22, 16.07], [-2.37, 6.85, 16.9], [0.0, 5.48, 17.39], [-3.1, 5.6, 18.23], [-0.92, 6.85, 18.23], [-3.1, 8.11, 18.23], [-0.02, 8.21, 19.09], [-2.37, 6.85, 19.57], [-1.67, 5.39, 20.47], [-1.45, 8.22, 20.38], [0.72, 6.96, 20.37], [0.06, 5.48, 21.45], [-2.28, 4.07, 21.69], [-0.72, 4.16, 22.52], [1.57, 5.46, 22.51], [-0.66, 6.79, 22.58], [-2.25, 7.0, 23.1], [4.75, 2.74, 7.23], [5.55, 1.27, 7.43], [5.62, 4.17, 7.43], [7.82, 2.78, 7.42], [7.12, 1.37, 8.31], [2.37, 4.11, 8.57], [6.39, 0.09, 9.57], [8.6, 1.37, 9.57], [6.38, 2.65, 9.57], [4.75, 2.74, 10.45], [7.12, 1.37, 10.9], [5.48, 4.0, 11.75], [3.29, 2.74, 11.75], [5.48, 1.48, 11.75], [7.12, 4.11, 12.59], [4.75, 2.74, 13.07], [6.4, 2.85, 13.91], [3.83, 4.11, 13.91], [8.77, 1.26, 13.91], [7.12, 1.37, 14.75], [4.75, 0.0, 15.23], [7.85, 2.63, 16.07], [5.67, 1.37, 16.07], [7.85, 0.11, 16.07], [4.75, 2.74, 16.9], [7.12, 1.37, 17.39], [4.02, 1.48, 18.23], [6.2, 2.74, 18.23], [4.02, 4.0, 18.23], [-2.35, 4.11, 19.09], [4.75, 2.75, 19.47], [5.48, 1.38, 20.48], [5.65, 4.13, 20.47], [7.86, 2.83, 20.38], [7.19, 1.34, 21.47], [0.06, 8.18, 21.71], [6.4, 0.04, 22.48], [8.69, 1.31, 22.55], [6.46, 2.71, 22.57], [4.78, 2.68, 22.21], [2.38, 6.86, 7.23], [3.18, 5.38, 7.43], [8.0, 0.06, 7.43], [5.45, 6.89, 7.42], [4.75, 5.48, 8.31], [0.0, 8.23, 8.57], [4.01, 4.2, 9.57], [6.23, 5.48, 9.57], [4.01, 6.76, 9.57], [2.37, 6.85, 10.45], [4.75, 5.48, 10.9], [3.1, 8.11, 11.75], [0.92, 6.85, 11.75], [3.1, 5.6, 11.75], [4.75, 8.23, 12.59], [2.37, 6.85, 13.07], [4.02, 6.97, 13.91], [1.45, 8.23, 13.91], [6.4, 5.37, 13.91], [4.75, 5.48, 14.75], [2.37, 4.11, 15.23], [5.48, 6.74, 16.07], [3.29, 5.48, 16.07], [5.48, 4.22, 16.07], [2.37, 6.85, 16.9], [4.75, 5.48, 17.39], [1.65, 5.6, 18.23], [3.83, 6.85, 18.23], [1.65, 8.11, 18.23], [-0.0, 0.0, 19.08], [2.36, 6.88, 19.55], [3.08, 5.37, 20.33], [8.05, 0.01, 20.37], [5.49, 6.9, 20.41], [4.6, 5.51, 21.28], [2.36, 4.11, 21.71], [4.01, 4.2, 22.47], [-3.03, 5.36, 23.07], [4.08, 6.76, 22.51], [2.43, 6.85, 23.15], [-0.19, 2.16, 40.77], [5.57, 6.07, 39.48], [5.0, 4.54, 39.47], [4.52, 7.3, 39.67], [-2.32, 6.32, 39.54], [0.35, 2.57, 39.79], [5.22, 3.33, 39.41], [3.38, 7.75, 39.71], [-1.39, 7.12, 39.61], [5.34, 2.15, 39.38], [2.28, 8.2, 39.8], [-0.45, 7.83, 39.72], [5.59, 0.51, 39.06], [1.0, 3.0, 38.78], [5.66, 0.2, 37.45], [0.92, 2.98, 37.13], [0.68, 1.38, 36.51], [-0.36, 3.96, 36.52], [2.39, 3.59, 36.48], [5.66, 0.23, 36.24], [0.91, 0.23, 36.25], [-1.46, 4.36, 36.25], [3.28, 4.36, 36.23], [-3.55, 7.33, 35.92], [-2.57, 4.67, 35.91], [4.13, 5.16, 35.91], [5.66, 5.72, 35.41], [5.67, 0.23, 35.04], [5.66, 5.71, 33.72], [5.66, 0.23, 33.36], [0.64, 6.84, 32.86], [4.4, 1.28, 32.85], [7.19, 0.8, 32.83], [5.66, 5.71, 32.52], [0.91, 5.71, 32.53], [3.29, 1.62, 32.52], [8.02, 1.62, 32.51], [1.2, 4.59, 32.19], [2.18, 1.93, 32.18], [-0.62, 2.42, 32.19], [0.91, 2.98, 31.68], [5.67, 5.72, 31.32], [0.91, 2.97, 30.0], [5.66, 5.72, 29.63], [5.39, 4.1, 29.13], [4.4, 6.76, 29.13], [-2.31, 6.29, 29.11], [0.91, 2.97, 28.79], [5.66, 2.97, 28.8], [3.29, 7.1, 28.8], [-1.47, 7.1, 28.78], [5.88, 1.83, 28.51], [2.16, 7.47, 28.6], [-0.6, 7.89, 28.51], [5.66, 0.23, 27.98], [0.86, 2.98, 27.58], [5.72, 0.21, 26.28], [1.37, 2.56, 26.07], [1.54, 0.85, 25.88], [0.04, 2.98, 25.0], [2.79, 3.32, 25.59], [1.69, 7.68, 25.62], [-3.07, 7.97, 25.49], [-0.99, 3.65, 25.22], [3.79, 3.97, 25.43], [-2.82, 6.85, 25.01], [-1.99, 4.26, 25.37], [4.81, 4.6, 25.31], [6.22, 5.18, 24.69], [2.38, 6.95, 24.98]], "relaxed_positions_A": [[0.0, 2.74, 7.23], [0.8, 1.27, 7.43], [0.87, 4.17, 7.43], [3.07, 2.78, 7.42], [2.37, 1.37, 8.31], [7.12, 4.11, 8.57], [1.64, 0.09, 9.57], [3.85, 1.37, 9.57], [1.63, 2.65, 9.57], [0.0, 2.74, 10.45], [2.37, 1.37, 10.9], [0.73, 4.0, 11.75], [-1.45, 2.74, 11.75], [0.73, 1.48, 11.75], [2.37, 4.11, 12.59], [0.0, 2.74, 13.07], [1.65, 2.85, 13.91], [-0.92, 4.11, 13.91], [4.02, 1.26, 13.91], [2.37, 1.37, 14.75], [0.0, 0.0, 15.23], [3.1, 2.63, 16.07], [0.92, 1.37, 16.07], [3.1, 0.11, 16.07], [0.0, 2.74, 16.9], [2.37, 1.37, 17.39], [-0.73, 1.48, 18.23], [1.45, 2.74, 18.23], [-0.73, 4.0, 18.23], [2.35, 4.13, 19.07], [0.01, 2.72, 19.56], [0.77, 1.25, 20.38], [0.93, 4.1, 20.39], [3.19, 2.81, 20.44], [2.38, 1.33, 21.41], [4.76, 8.2, 21.67], [1.58, 0.08, 22.52], [3.89, 1.26, 22.54], [1.71, 2.67, 22.54], [0.06, 2.72, 22.99], [-2.37, 6.86, 7.23], [-1.57, 5.38, 7.43], [3.25, 0.06, 7.43], [0.7, 6.89, 7.42], [0.0, 5.48, 8.31], [4.75, 8.23, 8.57], [-0.74, 4.2, 9.57], [1.48, 5.48, 9.57], [-0.74, 6.76, 9.57], [-2.37, 6.85, 10.45], [-0.0, 5.48, 10.9], [-1.65, 8.11, 11.75], [-3.83, 6.85, 11.75], [-1.65, 5.6, 11.75], [0.0, 8.23, 12.59], [-2.37, 6.85, 13.07], [-0.73, 6.97, 13.91], [-3.29, 8.23, 13.91], [1.65, 5.37, 13.91], [0.0, 5.48, 14.75], [-2.37, 4.11, 15.23], [0.73, 6.74, 16.07], [-1.45, 5.48, 16.07], [0.73, 4.22, 16.07], [-2.37, 6.85, 16.9], [0.0, 5.48, 17.39], [-3.1, 5.6, 18.23], [-0.92, 6.85, 18.23], [-3.1, 8.11, 18.23], [-0.02, 8.2, 19.08], [-2.37, 6.85, 19.56], [-1.67, 5.39, 20.47], [-1.45, 8.22, 20.38], [0.72, 6.96, 20.37], [0.06, 5.48, 21.44], [-2.28, 4.06, 21.67], [-0.73, 4.17, 22.52], [1.56, 5.46, 22.52], [-0.66, 6.79, 22.58], [-2.25, 7.0, 23.06], [4.75, 2.74, 7.23], [5.55, 1.27, 7.43], [5.62, 4.17, 7.43], [7.82, 2.78, 7.42], [7.12, 1.37, 8.31], [2.37, 4.11, 8.57], [6.39, 0.09, 9.57], [8.6, 1.37, 9.57], [6.38, 2.65, 9.57], [4.75, 2.74, 10.45], [7.12, 1.37, 10.9], [5.48, 4.0, 11.75], [3.29, 2.74, 11.75], [5.48, 1.48, 11.75], [7.12, 4.11, 12.59], [4.75, 2.74, 13.07], [6.4, 2.85, 13.91], [3.83, 4.11, 13.91], [8.77, 1.26, 13.91], [7.12, 1.37, 14.75], [4.75, 0.0, 15.23], [7.85, 2.63, 16.07], [5.67, 1.37, 16.07], [7.85, 0.11, 16.07], [4.75, 2.74, 16.9], [7.12, 1.37, 17.39], [4.02, 1.48, 18.23], [6.2, 2.74, 18.23], [4.02, 4.0, 18.23], [-2.35, 4.11, 19.07], [4.75, 2.75, 19.46], [5.48, 1.38, 20.48], [5.64, 4.12, 20.48], [7.86, 2.83, 20.38], [7.19, 1.34, 21.46], [0.05, 8.18, 21.7], [6.4, 0.04, 22.48], [8.69, 1.31, 22.55], [6.45, 2.72, 22.56], [4.78, 2.68, 22.16], [2.38, 6.86, 7.23], [3.18, 5.38, 7.43], [8.0, 0.06, 7.43], [5.45, 6.89, 7.42], [4.75, 5.48, 8.31], [0.0, 8.23, 8.57], [4.01, 4.2, 9.57], [6.23, 5.48, 9.57], [4.01, 6.76, 9.57], [2.37, 6.85, 10.45], [4.75, 5.48, 10.9], [3.1, 8.11, 11.75], [0.92, 6.85, 11.75], [3.1, 5.6, 11.75], [4.75, 8.23, 12.59], [2.37, 6.85, 13.07], [4.02, 6.97, 13.91], [1.45, 8.23, 13.91], [6.4, 5.37, 13.91], [4.75, 5.48, 14.75], [2.37, 4.11, 15.23], [5.48, 6.74, 16.07], [3.29, 5.48, 16.07], [5.48, 4.22, 16.07], [2.37, 6.85, 16.9], [4.75, 5.48, 17.39], [1.65, 5.6, 18.23], [3.83, 6.85, 18.23], [1.65, 8.11, 18.23], [-0.0, 0.01, 19.07], [2.36, 6.87, 19.55], [3.08, 5.37, 20.33], [8.06, 0.01, 20.38], [5.5, 6.9, 20.42], [4.61, 5.51, 21.29], [2.37, 4.11, 21.71], [4.01, 4.2, 22.48], [-3.05, 5.36, 23.04], [4.08, 6.77, 22.52], [2.43, 6.85, 23.12], [-0.22, 2.13, 40.76], [5.53, 6.04, 39.47], [4.96, 4.5, 39.46], [4.49, 7.27, 39.66], [-2.36, 6.29, 39.53], [0.32, 2.54, 39.78], [5.18, 3.3, 39.4], [3.34, 7.71, 39.7], [-1.42, 7.09, 39.6], [5.3, 2.12, 39.38], [2.25, 8.17, 39.79], [-0.48, 7.8, 39.72], [5.56, 0.47, 39.05], [0.96, 2.96, 38.78], [5.62, 0.17, 37.44], [0.88, 2.95, 37.13], [0.64, 1.35, 36.5], [-0.4, 3.93, 36.51], [2.36, 3.55, 36.47], [5.63, 0.2, 36.24], [0.88, 0.2, 36.25], [-1.5, 4.33, 36.24], [3.24, 4.33, 36.23], [-3.59, 7.3, 35.91], [-2.61, 4.64, 35.9], [4.09, 5.13, 35.91], [5.63, 5.69, 35.4], [5.63, 0.2, 35.03], [5.62, 5.68, 33.71], [5.63, 0.2, 33.35], [0.61, 6.81, 32.85], [4.37, 1.25, 32.84], [7.15, 0.77, 32.82], [5.63, 5.68, 32.51], [0.88, 5.68, 32.52], [3.25, 1.58, 32.51], [7.99, 1.58, 32.5], [1.16, 4.56, 32.18], [2.14, 1.9, 32.17], [-0.66, 2.38, 32.18], [0.88, 2.94, 31.67], [5.63, 5.69, 31.31], [0.87, 2.94, 29.99], [5.63, 5.68, 29.63], [5.35, 4.07, 29.13], [4.37, 6.73, 29.12], [-2.35, 6.26, 29.1], [0.88, 2.94, 28.79], [5.63, 2.94, 28.79], [3.25, 7.07, 28.79], [-1.51, 7.07, 28.77], [5.83, 1.79, 28.52], [2.13, 7.45, 28.58], [-0.63, 7.85, 28.52], [5.62, 0.2, 27.95], [0.85, 2.94, 27.57], [5.65, 0.16, 26.28], [1.35, 2.56, 26.03], [1.56, 0.87, 25.86], [0.03, 2.99, 24.98], [2.77, 3.36, 25.6], [1.65, 7.66, 25.61], [-3.07, 7.98, 25.47], [-1.01, 3.65, 25.19], [3.76, 4.0, 25.43], [-2.84, 6.85, 25.0], [-2.03, 4.24, 25.33], [4.77, 4.66, 25.32], [6.19, 5.19, 24.65], [2.36, 6.95, 24.96]], "largest_force_eV_per_A": 0.053}, "notes_on_the_results": {"warnings": ["In the slab of SiC₂N₄, the elements' potentials have shifted from the bulk's by amounts that differ by 0.27 eV, and their mean places its edges.", "Alone, the slab of SiC₂N₄ has states deep in its gap, as a face that isn't fully reconstructed does. Its bare levels, the dipole and the work may therefore be far from a real surface's, and so may the line-up where the crystals hardly bond.", "The joined cell has rearranged, moving an atom of Al in Al₂O₃ by 1.2 Å and an atom of N in SiC₂N₄ by 2.4 Å, and another search could end elsewhere.", "Alone, the slab of SiC₂N₄ has rearranged, moving an atom of N by 3.0 Å. Its bare levels are that slab's, and the work is measured against it.", "The joined cell is the search's own, and wasn't started again from the lower bare film, so it may not be the lowest. A lower one would have a higher work, and could have another line-up and dipole.", "The comparison with measurements had each search's own bare slabs and joined cell, so it doesn't test a work that is found this way."], "why_null": "Values of bare_ionisation_energy_eV, bare_electron_affinity_eV and interface_dipole_eV that aren't known to be sound are left out."}, "run_times": ["structure search with the learned potential PET-MAD and D3 (230 atoms): 839 s on 16 vCPUs (AMD EPYC).", "r²SCAN+rVV10 potentials and edges of a bulk crystal in our DFT code, 2 runs (10 to 14 atoms): 5 to 8 s each on 16 vCPUs (AMD EPYC).", "HSE06 band edges of a bulk crystal in our DFT code, 2 runs (10 to 14 atoms): 7 to 20 s each on 16 vCPUs (AMD EPYC, Intel Xeon).", "r²SCAN+rVV10 relaxation of a slab in our DFT code, 3 runs (70 to 230 atoms): 87 to 598 s each on 16 vCPUs (Intel Xeon).", "r²SCAN+rVV10 single point of a slab in our DFT code, 3 runs (70 to 230 atoms): 37 to 627 s each on 16 vCPUs (AMD EPYC, Intel Xeon).", "r²SCAN+rVV10 relaxation of the film that starts from the table's slab in our DFT code (70 atoms): 60 s on 16 vCPUs (Intel Xeon).", "r²SCAN+rVV10 single point of the film that starts from the table's slab in our DFT code (70 atoms): 88 s on 16 vCPUs (Intel Xeon).", "HSE06 band edges of Al₂O₃, at listed points and over the zone, in our DFT code (10 atoms): 9 s on 16 vCPUs (AMD EPYC).", "HSE06 band edges of SiC₂N₄, at listed points and over the zone, in our DFT code (14 atoms): 13 s on 16 vCPUs (AMD EPYC)."]}